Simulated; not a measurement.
{"formula": "CuTi2Te4", "space_group": "Fd-3m", "property": "magnetic ground state among collinear orders", "method": {"name": "r²SCAN+rVV10", "program": "dft", "known_error": "On metals with no moment on V to Ni or in an f shell in our tests, it told rightly whether a magnet has a net moment or is an antiferromagnet in 4 of 7, gave moments to 7 of 18 that have no magnetic order, and made weak magnets' moments several times too large. Its competing phases and elements may have used any of our builds. Put on one zero, their energies agreed within 0.13 meV per atom in nine of ten, but about one magnetic run in fifty ended in another state."}, "notes": ["The moments are spins alone, and a site's is that within a sphere whose radius is about 0.4 of its atom's shortest bond.", "The values with spin–orbit coupling rest on a further run, with no atom moved and the spins started along c. All the others leave it out.", "The polarisation is averaged over about 0.1 eV.", "r²SCAN+rVV10 can give a metal moments that are too large, or that the real one lacks, and can choose the wrong order."], "caution": "Some of these results are doubtful; see the notes after them.", "structure": {"origin_choice": 2, "cell": {"a": 11.306}, "sites": [["Cu", "8a", 0.125, 0.125, 0.125], ["Ti", "16d", 0.5, 0.5, 0.5], ["Te", "32e", 0.2532, 0.2532, 0.2532]], "relaxed_in": "r²SCAN+rVV10", "starting_structure": "a guess, made by putting other elements into another crystal's structure, and relaxing or resizing it with learned potentials"}, "values": {"magnetic_order": "ferromagnetic", "kind_of_order_is_decided_in_this_method": true, "net_moment_μB_per_formula_unit": 1.05, "magnetisation_T": 0.068, "site_moments_μB": {"Cu": -0.03, "Ti": 0.57, "Te": -0.05}, "spin_polarisation_at_fermi_level_percent": 84, "with_spin_orbit": {"sizes_of_spin_moments_μB": {"Ti": 0.57}, "net_spin_moment_μB_per_formula_unit": 1.06}, "without_it_on_the_same_k_points": {"sizes_of_spin_moments_μB": {"Ti": 0.56}, "net_spin_moment_μB_per_formula_unit": 1.03}, "list_of_orders": [{"order": "parallel spins", "energy_meV_per_magnetic_atom": 0}, {"order": "spins opposed in 1/4 of the Ti–Ti pairs at 4.00 Å and half at 6.92 Å", "energy_meV_per_magnetic_atom": 15.1}, {"order": "spins opposed in 1/3 of the Ti–Ti pairs at 4.00 Å and 2/3 at 6.92 Å (0.4 μB on Ti)", "energy_meV_per_magnetic_atom": 21}, {"order": "spins opposed in 2/3 of the Ti–Ti pairs at 4.00 Å and 1/3 at 6.92 Å (0.4 μB on Ti)", "energy_meV_per_magnetic_atom": 25}]}, "ground_state": {"method": "r²SCAN+rVV10", "program": "dft", "energy_above_hull_meV_per_atom": 41}, "notes_on_the_results": {"notes": ["By their coarse meshes of k-points, the list's energies can be several meV off.", "This is the lowest state found from six collinear starts. The list's distances and energies, per Ti, are from rougher runs with fewer k-points, on the structure relaxed from parallel spins. With the full k-points, and relaxed only where that promised a gain, the best other state (spins opposed in none of the pairs at 4.00 Å and half at 6.92 Å) lies 14.2 meV per Ti higher. The list leaves out further states, from +27 up."]}}